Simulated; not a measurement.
{"material": "P4/nmm LaOF(101) on Pbcn MgTe₂O₅(010)", "family": "junctions of semiconductors and insulators", "design": {"substrate": "MgTe2O5", "film": "LaOF", "fit": 1}, "method": "One abrupt interface between two stoichiometric slabs in vacuum, at 0 K, with the film strained to the substrate. Indices are on the axes of each space group's standard setting. Each crystal was relaxed beforehand in r²SCAN+rVV10 in VASP. The learned potential PET-MAD ranked its faces and endings, and with D3 chose the arrangement, and but for magnetic metals and some other magnets set the film's thinning and inner displacements and each slab's far face, which DFT holds as they are. r²SCAN+rVV10 in our DFT code (PAW, 480 eV, dipole correction) relaxed up to 6 Å on each side of the interface, and the same atoms of each slab alone, for up to three pairs of endings. The values are those of the pair with the highest work of separation less the cost of its two cuts, which is the potential's less what the bare slabs gain in DFT. Band edges are those of the unstrained bulk crystals in HSE06, plus any spin–orbit shift from r²SCAN in VASP, lined up by the atoms' potentials in each slab's middle, and followed to the interface along any field there.", "check_against_measurements": {"summary": "The valence offsets were compared with published measurements on 103 pairs, whatever face was measured, and the conduction offsets on 40, many of them derived from measured gaps. They were 0.91 and 0.93 eV off (root mean square). Half of the valence offsets were within 0.38 eV, but 19 missed by over 1 eV, and the worst by 3.9 eV. Sorted afterwards, those with a face that is said to be made neutral by a partly filled plane, or with a warning of a field, did no better than predicting no change, and those with a gap of over 6 eV were about 1.2 eV off. The work and the dipole are unchecked. About a fifth of the library was added after this comparison: most of its magnets, ordered alloys and semimetals, every crystal of over 24 atoms, and those with Pr, Nd or a noble gas.", "properties": {"valence offset": {"bar": "missed, with a mean error in a change of 0.92 eV, against a bar of 0.35 and 1.76 for predicting no change", "least_change_taken_as_resolved": "0.95 eV"}, "conduction offset": {"bar": "missed, with a mean error in a change of 0.70 eV, against a bar of 0.35 and 1.42 for predicting no change", "least_change_taken_as_resolved": "0.95 eV"}}}, "warnings": ["Only those faces of MgTe₂O₅ that have small cells were tried, so it may have one of lower energy.", "Nothing tests how far the two crystals would react in time, or whether this interface could be grown. Other faces, endings or oxygen contents can give very different values."], "substrate": {"formula": "MgTe2O5", "space_group": "Pbcn", "lattice_lengths_A": [7.217, 10.587, 5.939], "face": "(010)", "cells_in_the_ending": 1, "outer_planes_before_relaxing": "MgO₃, Te₂ at 1.0 Å, O₂ at 1.6 Å, O₂ at 2.5 Å", "on_the_relaxed_bare_face": "each element's outermost atom lies at a depth of 0.0 Å for O, 0.4 Å for Mg and 1.0 Å for Te", "hse06_gap_eV": 3.27, "r2scan_rvv10_gap_without_spin_orbit_coupling_eV": 2.68, "spin_orbit_coupling_included": true, "bare_ionisation_energy_eV": 6.4, "bare_electron_affinity_eV": 3.13}, "film": {"formula": "LaOF", "space_group": "P4/nmm", "lattice_lengths_A": [4.059, 4.059, 5.797], "face": "(101)", "cells_in_the_ending": 1, "outer_planes_before_relaxing": "OF, La₂ at 0.8 Å, OF at 1.7 Å", "on_the_relaxed_bare_face": "each element's outermost atom lies at a depth of 0.0 Å for O, 0.0 Å for F and 0.7 Å for La", "note": "The lattice lengths are the unstrained crystal's, and the bare levels the strained film's.", "hse06_gap_eV": 6.39, "r2scan_rvv10_gap_without_spin_orbit_coupling_eV": 5.02, "spin_orbit_coupling_included": true, "bare_ionisation_energy_eV": 6.73, "bare_electron_affinity_eV": 0.34}, "fit": "3 cells of LaOF(101) on 2 of MgTe₂O₅(010), with [10-1] along [100], in 85.7 Å² and 236 atoms; the film is strained by +2.0% and −2.4% in the plane and +0.4% along its normal", "values": {"valence_offset_eV": -0.61, "conduction_offset_eV": 2.52, "work_of_separation_J_per_m2": 0.82, "shortest_distance_across_A": 1.96, "interface_dipole_eV": -0.27, "alignment": "straddling (type I), with the lower conduction edge in MgTe₂O₅ and the higher valence edge in MgTe₂O₅"}, "standard_errors": {}, "definitions": {"valence_offset_eV": "The film's valence edge less the substrate's.", "conduction_offset_eV": "The film's conduction edge less the substrate's.", "work_of_separation_J_per_m2": "The energy to part the interface into two relaxed slabs, with the film still strained.", "shortest_distance_across_A": "The shortest distance between an atom of the substrate and one of the film.", "interface_dipole_eV": "How far joining raises the film's levels against the substrate's, from where a common vacuum level puts them."}, "search": ["the learned potential PET-MAD, with D3's dispersion, relaxed 32 placings, and has a work of separation of 0.89 J/m² for this one", "MgTe₂O₅ ends, before relaxing and in one cell of its face, in MgO₃, Te₂ at 1.0 Å, O₂ at 1.6 Å, O₂ at 2.5 Å", "LaOF ends, before relaxing and in one cell of its face, in OF, La₂ at 0.8 Å, OF at 1.7 Å"], "other_endings": [], "bonding": "shortest distance across 1.96 Å (O–Mg, the film's atom first); contacts within 1.17 times their covalent radii and 0.7 Å of both atoms' shortest: O–Mg 2.3 per nm² at 1.96–1.97 Å, La–O 5.8 per nm² at 2.60–3.10 Å", "structure": {"cell_A": [[0.0, 7.217, 0.0], [-11.879, 0.0, 0.0], [0.0, 0.0, 53.76]], "symbols": "Mg O O O Te Te O O O O Te Te O O O Mg Mg O O O Te Te O O O O Te Te O O O Mg Mg O O O Te Te O O O O Te Te O O O Mg Mg O O O Te Te O O O O Te Te O O O Mg Mg O O O Te Te O O O O Te Te O O O Mg Mg O O O Te Te O O O O Te Te O O O Mg Mg O O O Te Te O O O O Te Te O O O Mg Mg O O O Te Te O O O O Te Te O O O Mg O F La La O F O F La La O F O F La La O F O F La La O F O F La La O F O F La La O F O F La La O F O F La La O F O F La La O F O F La La O F O F La La O F O F La La O F O F La La O F O F La La O F O F La La O F O F La La O F O F La La O F O F La La O F", "substrate_atoms": 128, "positions_from_the_learned_potential_A": [[-1.49, 0.01, 7.1], [-4.46, 3.61, 6.8], [-3.05, 6.09, 6.75], [-5.87, 1.14, 6.75], [-3.01, 4.53, 7.76], [-5.9, 2.69, 7.76], [-0.94, 5.82, 8.37], [-2.03, 1.41, 8.37], [-4.03, 4.99, 9.3], [-4.89, 2.22, 9.3], [-11.85, 6.26, 9.91], [-2.99, 0.96, 9.91], [-0.27, 4.67, 10.85], [-2.7, 2.55, 10.85], [-1.48, 0.01, 10.84], [-4.46, 3.61, 10.9], [-1.48, 3.61, 12.14], [-4.45, 0.0, 12.19], [-5.64, 2.53, 12.24], [-3.26, 4.68, 12.24], [-5.9, 0.96, 13.18], [-3.0, 6.26, 13.18], [-1.88, 2.23, 13.7], [-1.09, 4.99, 13.7], [-4.85, 1.38, 14.67], [-4.06, 5.84, 14.67], [-2.94, 2.65, 15.19], [-0.03, 4.57, 15.19], [-2.67, 1.07, 16.13], [-0.3, 6.14, 16.13], [-1.48, 3.61, 16.18], [-4.45, 0.0, 16.23], [-1.48, 0.0, 17.43], [-4.45, 3.61, 17.48], [-3.26, 6.14, 17.53], [-5.64, 1.07, 17.53], [-3.0, 4.57, 18.47], [-5.9, 2.65, 18.47], [-1.09, 5.84, 19.0], [-1.88, 1.38, 19.0], [-4.06, 4.99, 19.96], [-4.85, 2.23, 19.96], [-0.03, 6.26, 20.48], [-2.94, 0.96, 20.48], [-0.3, 4.68, 21.43], [-2.67, 2.53, 21.43], [-1.48, 0.0, 21.47], [-4.45, 3.61, 21.53], [-1.47, 3.6, 22.8], [-4.37, 0.06, 22.81], [-5.67, 2.55, 22.76], [-3.26, 4.65, 22.94], [-5.99, 0.96, 23.67], [-2.99, 6.29, 23.81], [-1.91, 2.17, 24.46], [-1.01, 4.94, 24.48], [-5.16, 1.47, 25.26], [-4.1, 5.98, 25.31], [-2.95, 2.76, 25.92], [-11.83, 4.4, 25.95], [-3.14, 1.24, 26.96], [-11.83, 5.9, 27.06], [-1.47, 3.54, 26.95], [-4.88, 0.12, 26.69], [-7.43, 0.01, 7.1], [-10.4, 3.61, 6.8], [-8.99, 6.09, 6.75], [-11.81, 1.14, 6.75], [-8.95, 4.53, 7.76], [-11.84, 2.69, 7.76], [-6.88, 5.82, 8.37], [-7.97, 1.41, 8.37], [-9.97, 4.99, 9.3], [-10.83, 2.22, 9.3], [-5.91, 6.26, 9.91], [-8.93, 0.96, 9.91], [-6.21, 4.67, 10.85], [-8.64, 2.55, 10.85], [-7.42, 0.01, 10.84], [-10.39, 3.61, 10.9], [-7.42, 3.61, 12.14], [-10.39, 0.0, 12.19], [-11.58, 2.53, 12.24], [-9.2, 4.68, 12.24], [-11.84, 0.96, 13.18], [-8.94, 6.26, 13.18], [-7.82, 2.23, 13.7], [-7.03, 4.99, 13.7], [-10.79, 1.38, 14.67], [-10.0, 5.84, 14.67], [-8.87, 2.65, 15.19], [-5.97, 4.57, 15.19], [-8.61, 1.07, 16.13], [-6.23, 6.14, 16.13], [-7.42, 3.61, 16.18], [-10.39, 0.0, 16.23], [-7.42, 0.0, 17.43], [-10.39, 3.61, 17.48], [-9.2, 6.14, 17.53], [-11.58, 1.07, 17.53], [-8.94, 4.57, 18.47], [-11.84, 2.65, 18.47], [-7.03, 5.84, 19.0], [-7.82, 1.38, 19.0], [-10.0, 4.99, 19.96], [-10.79, 2.23, 19.96], [-5.97, 6.26, 20.48], [-8.87, 0.96, 20.48], [-6.23, 4.68, 21.43], [-8.61, 2.53, 21.43], [-7.42, 0.0, 21.47], [-10.39, 3.61, 21.53], [-7.43, 3.62, 22.65], [-10.41, 7.18, 22.89], [-11.57, 2.54, 22.94], [-9.19, 4.67, 22.79], [-11.86, 0.92, 23.85], [-8.88, 6.21, 23.79], [-7.91, 2.18, 24.08], [-7.02, 4.95, 24.29], [-10.84, 1.27, 25.41], [-9.81, 5.67, 25.34], [-8.74, 2.54, 25.72], [-5.85, 4.39, 25.66], [-8.38, 0.91, 26.53], [-6.08, 5.71, 26.96], [-7.16, 3.27, 26.61], [-10.15, 7.08, 26.72], [-3.63, 1.52, 47.01], [-1.64, 5.15, 46.99], [-1.65, 0.53, 46.31], [-3.63, 3.75, 46.11], [-1.65, 2.69, 45.34], [-3.62, 6.34, 45.33], [-3.63, 3.94, 43.74], [-1.65, 0.34, 43.74], [-1.65, 2.9, 42.99], [-3.63, 6.16, 42.78], [-1.65, 5.11, 42.04], [-3.63, 1.51, 42.05], [-3.63, 6.34, 40.39], [-1.65, 2.72, 40.38], [-1.65, 5.27, 39.65], [-3.63, 1.33, 39.44], [-1.65, 0.27, 38.7], [-3.63, 3.89, 38.71], [-3.63, 1.49, 37.05], [-1.65, 5.1, 37.04], [-1.65, 0.43, 36.31], [-3.63, 3.71, 36.1], [-1.65, 2.64, 35.36], [-3.63, 6.26, 35.37], [-3.63, 3.87, 33.71], [-1.65, 0.25, 33.7], [-1.66, 2.84, 32.97], [-3.64, 6.08, 32.7], [-1.67, 5.05, 31.99], [-3.6, 1.42, 32.05], [-3.69, 6.26, 30.34], [-1.65, 2.74, 30.42], [-1.62, 5.25, 29.52], [-3.56, 1.32, 29.5], [-1.6, 0.26, 29.03], [-3.72, 3.85, 28.64], [-7.59, 1.52, 47.01], [-5.6, 5.15, 46.99], [-5.61, 0.53, 46.31], [-7.59, 3.75, 46.11], [-5.61, 2.69, 45.34], [-7.58, 6.34, 45.33], [-7.59, 3.94, 43.74], [-5.61, 0.34, 43.74], [-5.61, 2.9, 42.99], [-7.59, 6.16, 42.78], [-5.61, 5.11, 42.04], [-7.59, 1.51, 42.05], [-7.59, 6.34, 40.39], [-5.61, 2.72, 40.38], [-5.61, 5.27, 39.65], [-7.59, 1.33, 39.44], [-5.61, 0.27, 38.7], [-7.59, 3.89, 38.71], [-7.59, 1.49, 37.05], [-5.61, 5.1, 37.04], [-5.61, 0.43, 36.31], [-7.59, 3.71, 36.1], [-5.61, 2.64, 35.36], [-7.59, 6.26, 35.37], [-7.59, 3.87, 33.71], [-5.61, 0.25, 33.7], [-5.63, 2.82, 32.94], [-7.57, 6.12, 32.72], [-5.64, 5.04, 31.98], [-7.56, 1.43, 32.05], [-7.58, 6.41, 30.29], [-5.57, 2.62, 30.41], [-5.64, 5.24, 29.55], [-7.59, 1.25, 29.2], [-5.5, 0.45, 28.54], [-7.65, 3.78, 29.18], [-11.55, 1.52, 47.01], [-9.56, 5.15, 46.99], [-9.56, 0.53, 46.31], [-11.55, 3.75, 46.11], [-9.57, 2.69, 45.34], [-11.54, 6.34, 45.33], [-11.55, 3.94, 43.74], [-9.56, 0.34, 43.74], [-9.57, 2.9, 42.99], [-11.55, 6.16, 42.78], [-9.57, 5.11, 42.04], [-11.55, 1.51, 42.05], [-11.55, 6.34, 40.39], [-9.57, 2.72, 40.38], [-9.57, 5.27, 39.65], [-11.55, 1.33, 39.44], [-9.57, 0.27, 38.7], [-11.55, 3.89, 38.71], [-11.55, 1.49, 37.05], [-9.57, 5.1, 37.04], [-9.57, 0.43, 36.31], [-11.55, 3.71, 36.1], [-9.57, 2.64, 35.36], [-11.55, 6.26, 35.37], [-11.55, 3.87, 33.71], [-9.57, 0.25, 33.7], [-9.54, 2.8, 32.96], [-11.57, 6.06, 32.77], [-9.52, 5.01, 32.0], [-11.58, 1.41, 32.08], [-11.52, 6.22, 30.47], [-9.54, 2.46, 30.47], [-9.58, 5.18, 29.68], [-11.59, 1.24, 29.59], [-9.75, 0.13, 28.62], [-11.38, 3.69, 28.88]], "relaxed_positions_A": [[-1.49, 0.01, 7.1], [-4.46, 3.61, 6.8], [-3.05, 6.09, 6.75], [-5.87, 1.14, 6.75], [-3.01, 4.53, 7.76], [-5.9, 2.69, 7.76], [-0.94, 5.82, 8.37], [-2.03, 1.41, 8.37], [-4.03, 4.99, 9.3], [-4.89, 2.22, 9.3], [-11.85, 6.26, 9.91], [-2.99, 0.96, 9.91], [-0.27, 4.67, 10.85], [-2.7, 2.55, 10.85], [-1.48, 0.01, 10.84], [-4.46, 3.61, 10.9], [-1.48, 3.61, 12.14], [-4.45, 0.0, 12.19], [-5.64, 2.53, 12.24], [-3.26, 4.68, 12.24], [-5.9, 0.96, 13.18], [-3.0, 6.26, 13.18], [-1.88, 2.23, 13.7], [-1.09, 4.99, 13.7], [-4.85, 1.38, 14.67], [-4.06, 5.84, 14.67], [-2.94, 2.65, 15.19], [-0.03, 4.57, 15.19], [-2.67, 1.07, 16.13], [-0.3, 6.14, 16.13], [-1.48, 3.61, 16.18], [-4.45, 0.0, 16.23], [-1.48, 0.0, 17.43], [-4.45, 3.61, 17.48], [-3.26, 6.14, 17.53], [-5.64, 1.07, 17.53], [-3.0, 4.57, 18.47], [-5.9, 2.65, 18.47], [-1.09, 5.84, 19.0], [-1.88, 1.38, 19.0], [-4.06, 4.99, 19.96], [-4.85, 2.23, 19.96], [-0.03, 6.26, 20.48], [-2.94, 0.96, 20.48], [-0.3, 4.68, 21.43], [-2.67, 2.53, 21.43], [-1.48, 0.0, 21.47], [-4.45, 3.61, 21.53], [-1.47, 3.6, 22.84], [-4.37, 0.05, 22.79], [-5.67, 2.54, 22.75], [-3.26, 4.67, 22.93], [-5.98, 0.96, 23.67], [-3.0, 6.29, 23.82], [-1.91, 2.18, 24.48], [-1.02, 4.93, 24.51], [-5.15, 1.46, 25.24], [-4.12, 5.98, 25.29], [-2.95, 2.76, 25.95], [-11.85, 4.4, 25.98], [-3.15, 1.24, 26.96], [-11.84, 5.9, 27.06], [-1.48, 3.55, 26.97], [-4.91, 0.12, 26.71], [-7.43, 0.01, 7.1], [-10.4, 3.61, 6.8], [-8.99, 6.09, 6.75], [-11.81, 1.14, 6.75], [-8.95, 4.53, 7.76], [-11.84, 2.69, 7.76], [-6.88, 5.82, 8.37], [-7.97, 1.41, 8.37], [-9.97, 4.99, 9.3], [-10.83, 2.22, 9.3], [-5.91, 6.26, 9.91], [-8.93, 0.96, 9.91], [-6.21, 4.67, 10.85], [-8.64, 2.55, 10.85], [-7.42, 0.01, 10.84], [-10.39, 3.61, 10.9], [-7.42, 3.61, 12.14], [-10.39, 0.0, 12.19], [-11.58, 2.53, 12.24], [-9.2, 4.68, 12.24], [-11.84, 0.96, 13.18], [-8.94, 6.26, 13.18], [-7.82, 2.23, 13.7], [-7.03, 4.99, 13.7], [-10.79, 1.38, 14.67], [-10.0, 5.84, 14.67], [-8.87, 2.65, 15.19], [-5.97, 4.57, 15.19], [-8.61, 1.07, 16.13], [-6.23, 6.14, 16.13], [-7.42, 3.61, 16.18], [-10.39, 0.0, 16.23], [-7.42, 0.0, 17.43], [-10.39, 3.61, 17.48], [-9.2, 6.14, 17.53], [-11.58, 1.07, 17.53], [-8.94, 4.57, 18.47], [-11.84, 2.65, 18.47], [-7.03, 5.84, 19.0], [-7.82, 1.38, 19.0], [-10.0, 4.99, 19.96], [-10.79, 2.23, 19.96], [-5.97, 6.26, 20.48], [-8.87, 0.96, 20.48], [-6.23, 4.68, 21.43], [-8.61, 2.53, 21.43], [-7.42, 0.0, 21.47], [-10.39, 3.61, 21.53], [-7.43, 3.62, 22.67], [-10.41, 7.18, 22.87], [-11.57, 2.53, 22.93], [-9.18, 4.69, 22.77], [-11.84, 0.92, 23.85], [-8.89, 6.21, 23.79], [-7.91, 2.19, 24.08], [-7.03, 4.96, 24.29], [-10.81, 1.26, 25.38], [-9.83, 5.65, 25.32], [-8.71, 2.51, 25.74], [-5.87, 4.39, 25.67], [-8.35, 0.87, 26.49], [-6.1, 5.7, 26.95], [-7.15, 3.25, 26.6], [-10.14, 7.06, 26.73], [-3.63, 1.53, 47.02], [-1.65, 5.16, 46.99], [-1.65, 0.54, 46.31], [-3.63, 3.76, 46.12], [-1.65, 2.7, 45.34], [-3.63, 6.35, 45.33], [-3.63, 3.95, 43.75], [-1.65, 0.35, 43.74], [-1.65, 2.9, 42.99], [-3.64, 6.17, 42.79], [-1.65, 5.12, 42.04], [-3.63, 1.52, 42.05], [-3.63, 6.34, 40.39], [-1.65, 2.73, 40.38], [-1.65, 5.28, 39.65], [-3.63, 1.34, 39.44], [-1.65, 0.28, 38.7], [-3.63, 3.89, 38.71], [-3.63, 1.5, 37.05], [-1.65, 5.1, 37.04], [-1.65, 0.44, 36.31], [-3.63, 3.72, 36.1], [-1.65, 2.65, 35.36], [-3.63, 6.27, 35.37], [-3.63, 3.88, 33.71], [-1.65, 0.26, 33.7], [-1.66, 2.84, 32.98], [-3.64, 6.08, 32.73], [-1.67, 5.05, 31.99], [-3.61, 1.42, 32.05], [-3.69, 6.25, 30.33], [-1.65, 2.75, 30.4], [-1.63, 5.26, 29.55], [-3.57, 1.33, 29.52], [-1.61, 0.27, 29.04], [-3.76, 3.83, 28.59], [-7.59, 1.53, 47.02], [-5.61, 5.16, 46.99], [-5.61, 0.54, 46.31], [-7.59, 3.76, 46.12], [-5.61, 2.7, 45.34], [-7.59, 6.35, 45.33], [-7.59, 3.95, 43.75], [-5.61, 0.35, 43.74], [-5.61, 2.9, 42.99], [-7.6, 6.17, 42.79], [-5.61, 5.12, 42.04], [-7.59, 1.52, 42.05], [-7.59, 6.34, 40.39], [-5.61, 2.73, 40.38], [-5.61, 5.28, 39.65], [-7.59, 1.34, 39.44], [-5.61, 0.28, 38.7], [-7.59, 3.89, 38.71], [-7.59, 1.5, 37.05], [-5.61, 5.1, 37.04], [-5.61, 0.44, 36.31], [-7.59, 3.72, 36.1], [-5.61, 2.65, 35.36], [-7.59, 6.27, 35.37], [-7.59, 3.88, 33.71], [-5.61, 0.26, 33.7], [-5.63, 2.82, 32.96], [-7.58, 6.12, 32.75], [-5.64, 5.04, 31.98], [-7.56, 1.43, 32.03], [-7.58, 6.4, 30.31], [-5.59, 2.63, 30.41], [-5.64, 5.22, 29.58], [-7.59, 1.25, 29.26], [-5.52, 0.45, 28.56], [-7.66, 3.76, 29.15], [-11.55, 1.53, 47.02], [-9.57, 5.16, 46.99], [-9.57, 0.54, 46.31], [-11.55, 3.76, 46.12], [-9.57, 2.7, 45.34], [-11.55, 6.35, 45.33], [-11.55, 3.95, 43.75], [-9.57, 0.35, 43.74], [-9.57, 2.9, 42.99], [-11.55, 6.17, 42.79], [-9.57, 5.12, 42.04], [-11.55, 1.52, 42.05], [-11.55, 6.34, 40.39], [-9.57, 2.73, 40.38], [-9.57, 5.28, 39.65], [-11.55, 1.34, 39.44], [-9.57, 0.28, 38.7], [-11.55, 3.89, 38.71], [-11.55, 1.5, 37.05], [-9.57, 5.1, 37.04], [-9.57, 0.44, 36.31], [-11.55, 3.72, 36.1], [-9.57, 2.65, 35.36], [-11.55, 6.27, 35.37], [-11.55, 3.88, 33.71], [-9.57, 0.26, 33.7], [-9.54, 2.8, 32.98], [-11.57, 6.07, 32.79], [-9.53, 5.02, 32.01], [-11.58, 1.41, 32.08], [-11.52, 6.22, 30.46], [-9.55, 2.48, 30.47], [-9.59, 5.18, 29.7], [-11.59, 1.24, 29.61], [-9.74, 0.16, 28.62], [-11.32, 3.66, 28.77]], "largest_force_eV_per_A": 0.074}, "run_times": ["structure search with the learned potential PET-MAD and D3 (236 atoms): 710 s on 16 vCPUs (AMD EPYC).", "r²SCAN+rVV10 potentials and edges of a bulk crystal in our DFT code, 2 runs (6 to 32 atoms): 4 to 8 s each on 16 vCPUs (AMD EPYC).", "HSE06 band edges of a bulk crystal in our DFT code (32 atoms): 12 s on 60 vCPUs (AMD EPYC).", "HSE06 band edges of a bulk crystal in our DFT code (6 atoms): 8 s on 16 vCPUs (AMD EPYC).", "r²SCAN+rVV10 relaxation of a slab in our DFT code, 3 runs (108 to 236 atoms): 121 to 844 s each on 16 vCPUs (AMD EPYC, Intel Xeon).", "r²SCAN+rVV10 single point of a slab in our DFT code, 3 runs (108 to 236 atoms): 63 to 657 s each on 16 vCPUs (AMD EPYC)."]}